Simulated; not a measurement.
{"material": "Pnma MoO₃(100) on Pm-3m SrTiO₃(110)", "family": "junctions of semiconductors and insulators", "design": {"substrate": "SrTiO3", "film": "MoO3", "fit": 1}, "method": "One abrupt interface between two stoichiometric slabs in vacuum, at 0 K, with the film strained to the substrate. Indices are on the axes of each space group's standard setting. Each crystal was relaxed beforehand in r²SCAN+rVV10 in VASP. The learned potential PET-MAD ranked its faces and endings, and with D3 chose the arrangement, and but for magnetic metals and some other magnets set the film's thinning and inner displacements and each slab's far face, which DFT holds as they are. r²SCAN+rVV10 in our DFT code (PAW, 480 eV, dipole correction) relaxed up to 6 Å on each side of the interface, and the same atoms of each slab alone, for up to three pairs of endings. The values are those of the pair with the highest work of separation less the cost of its two cuts, which is the potential's less what the bare slabs gain in DFT. Band edges are those of the unstrained bulk crystals in HSE06, plus any spin–orbit shift from r²SCAN in VASP, lined up by the atoms' potentials in each slab's middle, and followed to the interface along any field there.", "check_against_measurements": {"summary": "The valence offsets were compared with published measurements on 103 pairs, whatever face was measured, and the conduction offsets on 40, many of them derived from measured gaps. They were 0.91 and 0.93 eV off (root mean square). Half of the valence offsets were within 0.38 eV, but 19 missed by over 1 eV, and the worst by 3.9 eV. Sorted afterwards, those with a face that is said to be made neutral by a partly filled plane, or with a warning of a field, did no better than predicting no change, and those with a gap of over 6 eV were about 1.2 eV off. The work and the dipole are unchecked. About a fifth of the library was added after this comparison: most of its magnets, ordered alloys and semimetals, every crystal of over 24 atoms, and those with Pr, Nd or a noble gas.", "properties": {"valence offset": {"bar": "missed, with a mean error in a change of 0.92 eV, against a bar of 0.35 and 1.76 for predicting no change", "least_change_taken_as_resolved": "0.95 eV"}, "conduction offset": {"bar": "missed, with a mean error in a change of 0.70 eV, against a bar of 0.35 and 1.42 for predicting no change", "least_change_taken_as_resolved": "0.95 eV"}}}, "warnings": ["Nothing tests how far the two crystals would react in time, or whether this interface could be grown. Other faces, endings or oxygen contents can give very different values."], "caution": "Some of these results are doubtful; see the notes after them.", "substrate": {"formula": "SrTiO3", "space_group": "Pm-3m", "lattice_lengths_A": [3.902, 3.902, 3.902], "face": "(110)", "cells_in_the_ending": 1, "outer_planes_before_relaxing": "O, SrTiO at 1.4 Å, O₂ at 2.8 Å (the cut goes through a plane of O₂, and leaves it partly filled, with O)", "on_the_relaxed_bare_face": "each element's outermost atom lies at a depth of 0.0 Å for O, 1.0 Å for Ti and 1.0 Å for Sr", "hse06_gap_eV": 3.34, "r2scan_rvv10_gap_without_spin_orbit_coupling_eV": 2.27, "spin_orbit_coupling_included": true, "bare_ionisation_energy_eV": 7.16, "bare_electron_affinity_eV": 3.83}, "film": {"formula": "MoO3", "space_group": "Pnma", "lattice_lengths_A": [13.616, 3.687, 3.901], "face": "(100)", "cells_in_the_ending": 1, "outer_planes_before_relaxing": "O, MoO at 1.8 Å, O at 2.2 Å", "on_the_relaxed_bare_face": "each element's outermost atom lies at a depth of 0.0 Å for O and 1.7 Å for Mo", "note": "The lattice lengths are the unstrained crystal's, and the bare levels the strained film's.", "hse06_gap_eV": 3.2, "r2scan_rvv10_gap_without_spin_orbit_coupling_eV": 2.25, "spin_orbit_coupling_included": true, "bare_ionisation_energy_eV": 9.52, "bare_electron_affinity_eV": 6.31}, "fit": "3 cells of MoO₃(100) on 2 of SrTiO₃(110), with [001] along [001], in 43.1 Å² and 142 atoms; the film is strained by +0.0% and −0.2% in the plane and +0.4% along its normal", "values": {"valence_offset_eV": -2.14, "conduction_offset_eV": -2.27, "work_of_separation_J_per_m2": 0.33, "shortest_distance_across_A": 2.71, "interface_dipole_eV": 0.21, "alignment": "staggered (type II), with the lower conduction edge in MoO₃ and the higher valence edge in SrTiO₃"}, "standard_errors": {}, "definitions": {"valence_offset_eV": "The film's valence edge less the substrate's.", "conduction_offset_eV": "The film's conduction edge less the substrate's.", "work_of_separation_J_per_m2": "The energy to part the interface into two relaxed slabs, with the film still strained.", "shortest_distance_across_A": "The shortest distance between an atom of the substrate and one of the film.", "interface_dipole_eV": "How far joining raises the film's levels against the substrate's, from where a common vacuum level puts them."}, "search": ["the learned potential PET-MAD, with D3's dispersion, relaxed 32 placings, and has a work of separation of 0.53 J/m² for this one", "SrTiO₃ ends, before relaxing and in one cell of its face, in O, SrTiO at 1.4 Å, O₂ at 2.8 Å (the cut goes through a plane of O₂, and leaves it partly filled, with O)", "MoO₃ ends, before relaxing and in one cell of its face, in O, MoO at 1.8 Å, O at 2.2 Å"], "other_endings": [], "bonding": "shortest distance across 2.71 Å (O–Sr, the film's atom first); contacts within 1.17 times their covalent radii and 0.7 Å of both atoms' shortest: O–Sr 4.6 per nm² at 2.71–2.85 Å", "structure": {"cell_A": [[3.902, 0.0, 0.0], [0.0, 11.036, 0.0], [0.0, 0.0, 53.76]], "symbols": "O Sr Ti O O O Sr Ti O O O Sr Ti O O O Sr Ti O O O Sr Ti O O O Sr Ti O O O Sr Ti O O O Sr Ti O O O Sr Ti O O O Sr Ti O O O Sr Ti O O O Sr Ti O O O Sr Ti O O O Sr Ti O O O Mo O O O O Mo O O Mo O O O O Mo O O Mo O O O O Mo O O Mo O O O O Mo O O Mo O O O O Mo O O Mo O O O O Mo O O Mo O O O O Mo O O Mo O O O O Mo O O Mo O O O O Mo O", "substrate_atoms": 70, "positions_from_the_learned_potential_A": [[1.95, 4.44, 6.74], [0.0, 0.07, 7.82], [1.95, 3.03, 7.77], [0.0, 2.6, 7.64], [1.95, 1.2, 9.06], [1.95, 3.96, 9.32], [0.0, 2.79, 10.59], [1.95, 0.07, 10.54], [0.0, 11.02, 10.55], [1.95, 4.14, 11.94], [1.95, 1.38, 11.94], [0.0, 0.0, 13.32], [1.95, 2.76, 13.32], [0.0, 2.76, 13.32], [1.95, 1.38, 14.7], [1.95, 4.14, 14.7], [0.0, 2.76, 16.08], [1.95, 0.0, 16.08], [0.0, 0.0, 16.08], [1.95, 4.14, 17.46], [1.95, 1.38, 17.46], [0.0, 0.0, 18.84], [1.95, 2.76, 18.84], [0.0, 2.76, 18.84], [1.95, 1.42, 20.27], [1.95, 4.17, 20.1], [3.9, 2.76, 21.55], [1.95, 0.04, 21.64], [0.0, 11.0, 21.55], [1.95, 3.89, 22.72], [1.95, 1.1, 23.15], [0.0, 0.05, 24.51], [1.95, 2.99, 24.29], [0.0, 2.61, 24.32], [1.95, 4.37, 25.34], [1.95, 9.96, 6.74], [0.0, 5.59, 7.82], [1.95, 8.55, 7.77], [0.0, 8.12, 7.64], [1.95, 6.72, 9.06], [1.95, 9.48, 9.32], [0.0, 8.31, 10.59], [1.95, 5.58, 10.54], [0.0, 5.5, 10.55], [1.95, 9.66, 11.94], [1.95, 6.9, 11.94], [0.0, 5.52, 13.32], [1.95, 8.28, 13.32], [0.0, 8.28, 13.32], [1.95, 6.9, 14.7], [1.95, 9.66, 14.7], [0.0, 8.28, 16.08], [1.95, 5.52, 16.08], [0.0, 5.52, 16.08], [1.95, 9.66, 17.46], [1.95, 6.9, 17.46], [0.0, 5.52, 18.84], [1.95, 8.28, 18.84], [0.0, 8.28, 18.84], [1.95, 6.93, 20.26], [1.95, 9.69, 20.1], [0.0, 8.29, 21.53], [1.95, 5.55, 21.62], [0.0, 5.48, 21.55], [1.95, 9.41, 22.71], [1.95, 6.62, 23.13], [0.0, 5.6, 24.49], [1.95, 8.48, 24.26], [0.0, 8.14, 24.29], [1.95, 9.83, 25.34], [0.2, 1.41, 47.02], [0.37, 1.41, 45.36], [2.11, 1.41, 45.15], [0.08, 3.25, 44.82], [0.09, 1.41, 42.98], [1.97, 3.25, 42.68], [3.7, 3.25, 42.45], [3.86, 3.25, 40.79], [1.9, 1.42, 40.19], [1.75, 1.41, 38.53], [0.02, 1.38, 38.3], [2.05, 3.24, 37.99], [2.05, 1.4, 36.17], [0.17, 3.27, 35.86], [2.34, 3.23, 35.63], [2.19, 3.21, 33.97], [0.23, 1.38, 33.35], [0.38, 1.37, 31.68], [2.11, 1.37, 31.46], [0.09, 3.23, 31.13], [0.09, 1.37, 29.4], [1.96, 3.22, 28.99], [3.69, 3.18, 28.79], [3.88, 2.97, 27.14], [0.2, 5.09, 47.02], [0.37, 5.09, 45.36], [2.11, 5.09, 45.15], [0.08, 6.93, 44.82], [0.09, 5.09, 42.98], [1.97, 6.93, 42.68], [3.7, 6.93, 42.45], [3.86, 6.93, 40.79], [1.9, 5.1, 40.19], [1.75, 5.09, 38.53], [0.02, 5.06, 38.3], [2.05, 6.92, 37.99], [2.05, 5.08, 36.17], [0.17, 6.95, 35.86], [2.34, 6.91, 35.63], [2.19, 6.88, 33.97], [0.23, 5.06, 33.35], [0.38, 5.07, 31.69], [2.11, 5.07, 31.43], [0.08, 6.9, 31.11], [0.08, 5.08, 29.17], [1.97, 6.9, 28.82], [3.69, 6.88, 28.61], [3.86, 6.8, 26.92], [0.2, 8.77, 47.02], [0.37, 8.77, 45.36], [2.11, 8.77, 45.15], [0.08, 10.61, 44.82], [0.09, 8.77, 42.98], [1.97, 10.61, 42.68], [3.7, 10.61, 42.45], [3.86, 10.61, 40.79], [1.9, 8.78, 40.19], [1.75, 8.77, 38.53], [0.02, 8.74, 38.3], [2.05, 10.6, 37.99], [2.05, 8.76, 36.17], [0.17, 10.63, 35.86], [2.34, 10.58, 35.63], [2.19, 10.56, 33.97], [0.23, 8.73, 33.35], [0.37, 8.72, 31.69], [2.1, 8.73, 31.42], [0.08, 10.55, 31.1], [0.09, 8.71, 29.13], [1.97, 10.56, 28.98], [3.69, 10.59, 28.8], [3.88, 10.89, 27.14]], "relaxed_positions_A": [[1.95, 4.44, 6.74], [0.0, 0.07, 7.82], [1.95, 3.03, 7.77], [0.0, 2.6, 7.64], [1.95, 1.2, 9.06], [1.95, 3.96, 9.32], [0.0, 2.79, 10.59], [1.95, 0.07, 10.54], [0.0, 11.02, 10.55], [1.95, 4.14, 11.94], [1.95, 1.38, 11.94], [0.0, 0.0, 13.32], [1.95, 2.76, 13.32], [0.0, 2.76, 13.32], [1.95, 1.38, 14.7], [1.95, 4.14, 14.7], [0.0, 2.76, 16.08], [1.95, 0.0, 16.08], [0.0, 0.0, 16.08], [1.95, 4.14, 17.46], [1.95, 1.38, 17.46], [0.0, 0.0, 18.84], [1.95, 2.76, 18.84], [0.0, 2.76, 18.84], [1.95, 1.41, 20.28], [1.95, 4.16, 20.15], [3.9, 2.75, 21.55], [1.95, 0.03, 21.61], [-0.0, 10.99, 21.59], [1.95, 3.89, 22.77], [1.95, 1.1, 23.15], [-0.0, -0.03, 24.38], [1.95, 2.94, 24.31], [-0.0, 2.55, 24.37], [1.95, 4.31, 25.4], [1.95, 9.96, 6.74], [0.0, 5.59, 7.82], [1.95, 8.55, 7.77], [0.0, 8.12, 7.64], [1.95, 6.72, 9.06], [1.95, 9.48, 9.32], [0.0, 8.31, 10.59], [1.95, 5.58, 10.54], [0.0, 5.5, 10.55], [1.95, 9.66, 11.94], [1.95, 6.9, 11.94], [0.0, 5.52, 13.32], [1.95, 8.28, 13.32], [0.0, 8.28, 13.32], [1.95, 6.9, 14.7], [1.95, 9.66, 14.7], [0.0, 8.28, 16.08], [1.95, 5.52, 16.08], [0.0, 5.52, 16.08], [1.95, 9.66, 17.46], [1.95, 6.9, 17.46], [0.0, 5.52, 18.84], [1.95, 8.28, 18.84], [0.0, 8.28, 18.84], [1.95, 6.92, 20.29], [1.95, 9.68, 20.15], [-0.0, 8.27, 21.54], [1.95, 5.54, 21.61], [-0.0, 5.47, 21.59], [1.95, 9.41, 22.77], [1.95, 6.61, 23.16], [-0.0, 5.53, 24.42], [1.95, 8.43, 24.29], [-0.0, 8.08, 24.35], [1.95, 9.77, 25.41], [0.2, 1.43, 46.95], [0.37, 1.43, 45.3], [2.1, 1.44, 45.08], [0.07, 3.27, 44.75], [0.09, 1.44, 42.92], [1.96, 3.28, 42.62], [3.69, 3.28, 42.38], [3.85, 3.28, 40.72], [1.9, 1.45, 40.12], [1.74, 1.43, 38.46], [0.01, 1.41, 38.23], [2.04, 3.27, 37.92], [2.04, 1.43, 36.1], [0.16, 3.29, 35.79], [2.34, 3.25, 35.56], [2.18, 3.23, 33.9], [0.22, 1.4, 33.28], [0.4, 1.4, 31.62], [2.13, 1.39, 31.41], [0.1, 3.25, 31.12], [0.09, 1.4, 29.36], [1.95, 3.25, 28.98], [3.69, 3.23, 28.77], [3.87, 3.11, 27.12], [0.2, 5.11, 46.95], [0.37, 5.11, 45.3], [2.1, 5.11, 45.08], [0.07, 6.95, 44.75], [0.09, 5.11, 42.92], [1.96, 6.95, 42.62], [3.69, 6.96, 42.38], [3.85, 6.96, 40.72], [1.9, 5.13, 40.12], [1.74, 5.11, 38.46], [0.01, 5.08, 38.23], [2.04, 6.94, 37.92], [2.04, 5.11, 36.1], [0.16, 6.97, 35.79], [2.34, 6.93, 35.56], [2.18, 6.91, 33.9], [0.22, 5.08, 33.28], [0.39, 5.09, 31.62], [2.12, 5.1, 31.4], [0.09, 6.93, 31.04], [0.09, 5.09, 29.27], [1.97, 6.92, 28.87], [3.7, 6.9, 28.67], [3.87, 6.75, 27.0], [0.2, 8.79, 46.95], [0.37, 8.79, 45.3], [2.1, 8.79, 45.08], [0.07, 10.63, 44.75], [0.09, 8.79, 42.92], [1.96, 10.63, 42.62], [3.69, 10.63, 42.38], [3.85, 10.63, 40.72], [1.9, 8.8, 40.12], [1.74, 8.79, 38.46], [0.01, 8.76, 38.23], [2.04, 10.62, 37.92], [2.04, 8.78, 36.1], [0.16, 10.65, 35.79], [2.34, 10.61, 35.56], [2.18, 10.59, 33.9], [0.22, 8.76, 33.28], [0.38, 8.75, 31.62], [2.12, 8.75, 31.38], [0.09, 10.58, 31.06], [0.09, 8.75, 29.13], [1.96, 10.6, 28.93], [3.7, 10.63, 28.73], [3.87, 10.9, 27.09]], "largest_force_eV_per_A": 0.039}, "notes_on_the_results": {"warnings": ["SrTiO₃'s bare levels, and so the dipole, are those of its partly filled plane, and may be far from a real surface's. So may the line-up, where the crystals hardly bond."]}, "run_times": ["structure search with the learned potential PET-MAD and D3 (142 atoms): 585 s on 16 vCPUs (AMD EPYC).", "r²SCAN+rVV10 potentials and edges of a bulk crystal in our DFT code, 2 runs (5 to 16 atoms): 4 to 6 s each on 16 vCPUs (AMD EPYC).", "HSE06 band edges of a bulk crystal in our DFT code, 2 runs (5 to 16 atoms): 5 to 13 s each on 16 vCPUs (Intel Xeon).", "r²SCAN+rVV10 relaxation of a slab in our DFT code, 3 runs (70 to 142 atoms): 112 to 689 s each on 16 vCPUs (AMD EPYC, Intel Xeon).", "r²SCAN+rVV10 single point of a slab in our DFT code, 3 runs (70 to 142 atoms): 24 to 185 s each on 16 vCPUs (AMD EPYC, Intel Xeon)."]}